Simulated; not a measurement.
{"property": "how strain changes a point defect's energies", "host": "zinc-blende ZnS", "formula": "ZnS", "defect": "Ag on a site of Zn paired with Cl on a site of S", "symbol": "Ag_Zn–Cl_S", "method": "Plane-wave PAW DFT, in a supercell of 256 sites with one k-point away from Γ, Gaussian smearing of 0.01 eV and no symmetry, at 0 K and without vibrations, dispersion or spin–orbit coupling. Each charge starts from its own lowest site, structure and spin, which a search of many sites, rebonded shapes and random moves had found in r²SCAN and HSE06, without strain and with an older build. HSE06 relaxed the atoms to 0.005 eV/Å without strain, and to 0.01 at each strain of the series. DD-r²SCAN and r²SCAN each moved the atoms again, without strain. Each method has its own lattice and elastic constants, and its cutoff's middle is 390 eV in HSE06, 450 eV in DD-r²SCAN and 450 eV in r²SCAN. DD-r²SCAN is a dielectric-dependent global hybrid on r²SCAN, whose 18.4% of exact exchange is the inverse of r²SCAN's optical permittivity. G₀W₀ gives only the slope of the host's gap, on r²SCAN's orbitals and lattice and among 6×6×6 k-points. Each relaxed cell was searched for lower electronic states, with an open shell's net spin held. A strained one starts from the unstrained structure and magnetic order, so another form may come lower under strain. Dipoles come from the stress less the perfect supercell's, averaged over the defect's own symmetry. Charged formation energies have Kumagai and Oba's correction, with r²SCAN's static permittivity and its slope in the strain. Their dipoles take the band edge's own slope, in place of the program's estimated offset.", "known_error": "Against measurements, and as a share of their mean size, HSE06 missed the volumes of 12 dopants in Si, Ge, GaAs and diamond by 20% on average, the pressure shifts of 16 levels in Si, Ge, GaAs and InP by 19%, and the traceless dipoles of 6 defects in Si and diamond by 26%, with every clear sign right. Most of those levels' shifts are largely the band's own. No other host was checked, and so no oxide or nitride.", "definitions": "Strain and stress are positive in tension. The conventional cell's a lies along x and its b in the plane of x and y, and tensors are listed as xx, yy, zz, yz, xz and xy. The elastic dipole is minus the formation energy's slope in the strain, with the atoms' chemical potentials fixed. The relaxation volume is that energy's slope in the pressure, where 1 Å³ is 6.24 meV/GPa. It's the crystal's change of volume at a fixed number of sites. An atom's listed neighbours are only its nearest, and may leave out bonds that are over about a tenth longer. A charged defect's values depend on where its electrons go, and have the Fermi level tied to the valence band's top unless they name the conduction band. Where a strain splits either edge, dipoles and slopes take its mean, while the series takes the highest valence state and the lowest conduction one. Under biaxial strain the crystal is a film on the named plane with a free face, and under uniaxial stress a bar along the named direction with free sides, both by linear elasticity. Slopes are for the printed orientation under each equivalent plane or direction. The series takes at each sign the one that lowers the energy most, as if the defect could turn. Each charge is oriented and turned by itself, so the difference of two charges' printed slopes needn't be a level's.", "notes": [], "host_crystal": {"space_group": "F-43m", "a_b_c_Å": {"HSE06": [5.425, 5.425, 5.425], "DD-r²SCAN": [5.393, 5.393, 5.393], "r²SCAN": [5.39, 5.39, 5.39]}, "volume_per_atom_Å3": {"HSE06": 19.96, "DD-r²SCAN": 19.61, "r²SCAN": 19.58}, "bulk_modulus_GPa": {"HSE06": 75, "DD-r²SCAN": 80, "r²SCAN": 79}, "elastic_constants_in_HSE06_GPa": {"C11": 103, "C12": 61, "C44": 48}, "band_gap_eV": {"HSE06": 3.28, "DD-r²SCAN": 3.93, "r²SCAN": 2.71}, "gap_under_pressure_meV_per_GPa": {"HSE06": 63.2, "DD-r²SCAN": 61.6, "r²SCAN": 58.5, "G₀W₀": 63.8}, "dipole_to_add_per_unit_charge_for_the_conduction_band_in_HSE06_eV": [4.7, 4.7, 4.7, 0.0, 0.0, 0.0]}, "states": [{"charge": 1, "net_spin_μB": 1, "structure_in_HSE06": {"point_group_within_0.04_Å": "m", "in_words": "One Cl has 3 Zn at 2.50 to 2.51 Å and 1 Ag at 2.92 Å, and lies 0.18 Å from a site of S, which in the perfect crystal has 4 neighbours at a mean 2.35 Å. One Ag has 3 S at 2.38 to 2.47 Å, and lies 0.43 Å from a site of Zn, which in the perfect crystal has 4 neighbours at a mean 2.35 Å. The largest moments, in μB, are 0.25 on S, 0.23 on Ag, 0.12 on S and 0.12 on S.", "nearest_atoms_Å": ["Cl -0.81 -0.91 0.81", "Ag 0.81 0.91 -0.81", "S 2.19 1.95 0.83", "S -0.83 1.95 -2.19", "S 2.05 -0.81 -2.05", "Zn -2.19 0.64 2.19", "Zn -2.19 -2.29 -0.76", "Zn 0.76 -2.29 2.19"]}, "Bader_charges_and_volumes_in_HSE06": "Cl -0.66 e and 27.5 Å³; Ag +0.50 e and 21.3 Å³; the perfect host's S -0.98 e and 26.7 Å³; the perfect host's Zn +0.98 e and 13.2 Å³", "elastic_dipole_eV": {"HSE06": [7.4, 5.0, 7.4, -1.5, 1.6, 1.5], "DD-r²SCAN": [7.7, 5.1, 7.7, -1.5, 1.8, 1.5], "r²SCAN": [7.4, 5.2, 7.4, -1.3, 1.6, 1.3]}, "relaxation_volume_Å3": {"HSE06": 14.2, "DD-r²SCAN": 13.6, "r²SCAN": 13.6}, "relaxation_volume_with_the_Fermi_level_at_the_conduction_band_Å3": {"HSE06": 24.3, "DD-r²SCAN": 23.5, "r²SCAN": 23.0}, "slopes_of_the_formation_energy": {"meV_per_%_of_biaxial_strain": {"(0 0 1), (1 0 0)": {"HSE06": -37, "DD-r²SCAN": -36, "r²SCAN": -38}, "(0 1 0)": {"HSE06": -90, "DD-r²SCAN": -91, "r²SCAN": -85}}, "meV_per_%_of_strain_under_uniaxial_stress": {"[1 1 0], [0 1 -1]": {"HSE06": -34, "DD-r²SCAN": -33, "r²SCAN": -32}, "[1 -1 0], [0 1 1]": {"HSE06": -4, "DD-r²SCAN": -4, "r²SCAN": -7}, "[1 0 -1]": {"HSE06": -30, "DD-r²SCAN": -29, "r²SCAN": -28}, "[1 0 1]": {"HSE06": -61, "DD-r²SCAN": -64, "r²SCAN": -59}}}}, {"charge": 0, "net_spin_μB": 0, "structure_in_HSE06": {"point_group_within_0.04_Å": "3m", "in_words": "One Cl has 3 Zn at 2.49 Å and 1 Ag at 2.89 Å, and lies 0.22 Å from a site of S, which in the perfect crystal has 4 neighbours at a mean 2.35 Å. One Ag has 3 S at 2.45 Å and 1 Cl at 2.89 Å, and lies 0.32 Å from a site of Zn, which in the perfect crystal has 4 neighbours at a mean 2.35 Å.", "nearest_atoms_Å": ["Ag 0.83 -0.83 0.83", "Cl -0.83 0.83 -0.83", "S -0.83 -2.10 2.10", "S 2.10 0.83 2.10", "S 2.10 -2.10 -0.83", "Zn 0.76 2.19 -2.19", "Zn -2.19 2.19 0.76", "Zn -2.19 -0.76 -2.19"]}, "Bader_charges_and_volumes_in_HSE06": "Cl -0.66 e and 27.1 Å³; Ag +0.39 e and 22.1 Å³", "elastic_dipole_eV": {"HSE06": [6.0, 6.0, 6.0, 0.5, -0.5, 0.5], "DD-r²SCAN": [6.1, 6.1, 6.1, 0.5, -0.5, 0.5], "r²SCAN": [6.0, 6.0, 6.0, 0.6, -0.6, 0.6]}, "relaxation_volume_Å3": {"HSE06": 12.8, "DD-r²SCAN": 12.2, "r²SCAN": 12.3}, "slopes_of_the_formation_energy": {"meV_per_%_of_biaxial_strain": {"(0 0 1), (0 1 0), (1 0 0)": {"HSE06": -49, "DD-r²SCAN": -49, "r²SCAN": -49}}, "meV_per_%_of_strain_under_uniaxial_stress": {"[1 1 0], [1 0 -1], [0 1 1]": {"HSE06": -30, "DD-r²SCAN": -30, "r²SCAN": -30}, "[1 -1 0], [0 1 -1], [1 0 1]": {"HSE06": -20, "DD-r²SCAN": -20, "r²SCAN": -20}}}}], "levels": [{"transition": "(+1/0)", "above_the_valence_band_eV": {"HSE06": 0.19, "DD-r²SCAN": 0.38, "r²SCAN": 0.01}, "growth_of_its_distance_from_the_valence_band_meV_per_GPa": {"HSE06": -8, "DD-r²SCAN": -9, "r²SCAN": -8}, "growth_of_its_distance_from_the_conduction_band_meV_per_GPa": {"HSE06": 71, "DD-r²SCAN": 70, "r²SCAN": 67}}], "agreement_of_the_methods": "Each of the defect's volumes and slopes has 3 methods. Of the 13 that aren't close to zero, they agree on every sign, and their range is a median 5% of the largest size. They agree on the order of the charges' volumes.", "series_in_HSE06": {"hydrostatic_pressure": {"volume_change_%": [-1.5, 0.0, 1.5], "pressure_GPa": [1.16, 0.0, -1.09], "band_gap_eV": [3.355, 3.284, 3.213], "charge_+1": {"change_in_formation_energy_meV": [100, 0, -99], "the_same_at_the_conduction_band_meV": [171, 0, -170], "mean_distance_from_Cl_to_its_3_nearest_Zn_Å": [2.487, 2.502, 2.518], "mean_distance_from_Ag_to_its_3_nearest_S_Å": [2.401, 2.411, 2.42]}, "charge_0": {"change_in_formation_energy_meV": [90, 0, -90], "mean_distance_from_Cl_to_its_3_nearest_Zn_Å": [2.47, 2.486, 2.503], "mean_distance_from_Ag_to_its_3_nearest_S_Å": [2.438, 2.449, 2.459]}, "(+1/0)_above_the_valence_band_eV": [0.18, 0.189, 0.199]}, "biaxial_strain_on_(0 0 1)_unless_another_is_named": {"strain_%": [-2.0, -1.0, 0.0, 1.0, 2.0], "stress_GPa": [-1.97, -0.95, 0.0, 0.9, 1.75], "volume_change_per_unit_strain": 0.82, "band_gap_eV": [3.3, 3.295, 3.284, 3.194, 3.108], "rise_of_the_valence_top_beyond_its_mean_slope_meV": [58, 27, 0, 50, 95], "what_spin–orbit_coupling_would_add_to_that_rise_meV": [-1, -1, 0, -14, -19], "charge_+1": {"plane": ["(0 0 1)", "(0 0 1)", null, "(0 1 0)", "(0 1 0)"], "change_in_formation_energy_meV": [107, 58, 0, -41, -90], "the_same_at_the_conduction_band_meV": [123, 69, 0, -131, -266], "mean_distance_from_Cl_to_its_3_nearest_Zn_Å": [2.487, 2.495, 2.502, 2.512, 2.522], "mean_distance_from_Ag_to_its_3_nearest_S_Å": [2.402, 2.405, 2.411, 2.415, 2.42]}, "charge_0": {"change_in_formation_energy_meV": [87, 47, 0, -52, -109], "mean_distance_from_Cl_to_its_3_nearest_Zn_Å": [2.47, 2.478, 2.486, 2.495, 2.504], "mean_distance_from_Ag_to_its_3_nearest_S_Å": [2.438, 2.443, 2.449, 2.455, 2.461]}, "(+1/0)_above_the_valence_band_eV": [0.17, 0.178, 0.189, 0.178, 0.17]}, "uniaxial_stress_along_[1 1 0]_unless_another_is_named": {"strain_%": [-1.0, 0.0, 1.0], "stress_GPa": [-0.96, 0.0, 0.93], "volume_change_per_unit_strain": 0.42, "band_gap_eV": [3.26, 3.284, 3.237], "rise_of_the_valence_top_beyond_its_mean_slope_meV": [42, 0, 25], "what_spin–orbit_coupling_would_add_to_that_rise_meV": [-13, 0, -5], "charge_+1": {"direction": ["[1 -1 0]", null, "[1 0 1]"], "change_in_formation_energy_meV": [40, 0, -36], "the_same_at_the_conduction_band_meV": [16, 0, -83], "mean_distance_from_Cl_to_its_3_nearest_Zn_Å": [2.496, 2.502, 2.51], "mean_distance_from_Ag_to_its_3_nearest_S_Å": [2.407, 2.411, 2.414]}, "charge_0": {"direction": ["[1 -1 0]", null, "[1 1 0]"], "change_in_formation_energy_meV": [19, 0, -31], "mean_distance_from_Cl_to_its_3_nearest_Zn_Å": [2.484, 2.486, 2.493], "mean_distance_from_Ag_to_its_3_nearest_S_Å": [2.447, 2.449, 2.453]}, "(+1/0)_above_the_valence_band_eV": [0.168, 0.189, 0.195]}}, "run_times": ["HSE06 relaxation and search for lower states of the perfect supercell, in the DFT code (256 atoms): 50 s on one H200.", "HSE06 relaxation and search for lower states, in the DFT code, 2 runs (256 atoms): 72 to 85 s each on one H100.", "HSE06 relaxations and searches for lower states under strain of the perfect supercell, in the DFT code, 6 runs (256 atoms): 87 to 180 s each on one H200.", "HSE06 relaxations and searches for lower states under strain, in the DFT code, 2 runs (256 atoms): 421 to 471 s each on one H100.", "DD-r²SCAN relaxation and search for lower states of the perfect supercell, in the DFT code (256 atoms): 86 s on one H200.", "DD-r²SCAN relaxation and search for lower states, in the DFT code, 2 runs (256 atoms): 102 to 117 s each on one H100.", "r²SCAN relaxation and search for lower states of the perfect supercell, in the DFT code (256 atoms): 191 s on 32 vCPUs (AMD EPYC).", "r²SCAN relaxation and search for lower states, in the DFT code, 2 runs (256 atoms): 350 to 771 s each on 32 vCPUs (AMD EPYC 9755, Intel Xeon 6975P-C)."]}